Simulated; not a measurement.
{"material": "Pa-3 PdAs₂(100) on F-43m HfPdSn(100)", "family": "metals on semiconductors and insulators", "design": {"substrate": "HfPdSn", "film": "PdAs2", "fit": 1}, "method": "One abrupt interface between two stoichiometric slabs in vacuum, at 0 K, with the film strained to the substrate. Indices are on the axes of each space group's standard setting. Each crystal was relaxed beforehand in r²SCAN+rVV10 in VASP. The learned potential PET-MAD ranked its faces and endings, and with D3 chose the arrangement, and but for magnetic metals and some other magnets set the film's thinning and inner displacements and each slab's far face, which DFT holds as they are. r²SCAN+rVV10 in our DFT code (PAW, 480 eV, dipole correction) relaxed up to 6 Å on each side of the interface, and the same atoms of each slab alone, for up to three pairs of endings. The values are those of the pair with the highest work of separation less the cost of its two cuts, which is the potential's less what the bare slabs gain in DFT. Band edges are those of the unstrained bulk crystals in HSE06, plus any spin–orbit shift from r²SCAN in VASP, lined up by the atoms' potentials in each slab's middle, and followed to the interface along any field there.", "check_against_measurements": {"summary": "The barriers were compared with published measurements on 249 pairs, whatever face was measured and with a pair's two barriers related by its measured gap, and were 0.45 eV off for electrons and 0.53 for holes (root mean square), with the largest misses on wide gaps. Their differences between two substrates under one metal beat predicting none, though for electrons only narrowly without the gaps of over 5 eV, but those between two metals on one substrate didn't: they were 0.44 eV off against 0.38, though 70% of those measured at 0.2 eV or more had the right sign. The works were compared with those of 62 pairs, mostly from liquid drops on ceramics or glass and then raised by 28% (the median by which the solid metals' calculated surface energies exceed their liquids' measured surface tensions), and were 0.76 J/m² too high on average, most of all on nitrides, SiC and diamond, and their differences were worse than predicting none (1.04 against 0.54 J/m²). The dipole is unchecked. Where two metals' barriers were calculated to differ by 0.65 eV or more, the measured difference was typically a third of that, so a ranking of metals is the calculation's, and may not hold in real contacts. The 25 electron barriers that were calculated at 0.6 eV or less, with 1.5 eV or more for holes, were 0.5 eV too low on average. About a fifth of the library was added after this comparison: most of its magnets, ordered alloys and semimetals, every crystal of over 24 atoms, and those with Pr, Nd or a noble gas. Eleven electron barriers with those metals, seven of them Cr's, were then 0.77 eV off, or 0.43 without Cr on BN, which was 2.2 eV too low. Three more were stopped unfinished.", "properties": {"electron barrier": {"bar": "missed, with an error in a change of substrate of 0.63 eV, against a bar of 0.40 and 1.31 for predicting no change", "least_change_taken_as_resolved": "0.65 eV"}, "hole barrier": {"bar": "missed, with an error in a change of substrate of 0.80 eV, against a bar of 0.40 and 1.71 for predicting no change", "least_change_taken_as_resolved": "0.8 eV"}}, "failed": {"a barrier's change between two metals on one substrate": "an error of 0.44 eV, against a bar of 0.40 and 0.38 for predicting no change", "work of separation": "an error in a change of 1.04 J/m², against a bar of 0.45 and 0.54 for predicting no change"}}, "known_limit": "Against measurements of liquid metals on crystals with a gap, this method's works of separation did worse than predicting no change. They are those of ideal, clean faces, and can be many times the measured ones, above all on diamond, SiC and nitrides. Our DFT code often warns that a k-mesh, which is shifted off Γ, lacks the crystal's symmetry. For 107 bulk crystals with that warning, the HSE06 gaps were within 0.1 eV of VASP's. Its effect on the slabs is untested.", "warnings": ["Nothing tests how far the two crystals would react in time, or whether this interface could be grown. Other faces, endings or oxygen contents can give very different values."], "caution": "Some of these results are doubtful; see the notes after them.", "substrate": {"formula": "HfPdSn", "space_group": "F-43m", "lattice_lengths_A": [6.301, 6.301, 6.301], "face": "(100)", "cells_in_the_ending": 2, "outer_planes_before_relaxing": "Pd, Hf₂Sn₂ at 1.6 Å", "on_the_relaxed_bare_face": "each element's outermost atom lies at a depth of 0.0 Å for Pd, 1.2 Å for Sn and 1.4 Å for Hf", "hse06_gap_eV": 0.58, "r2scan_rvv10_gap_without_spin_orbit_coupling_eV": 0.48, "spin_orbit_coupling_included": true, "bare_ionisation_energy_eV": 4.43, "bare_electron_affinity_eV": 3.85}, "film": {"formula": "PdAs2", "space_group": "Pa-3", "lattice_lengths_A": [6.01, 6.01, 6.01], "face": "(100)", "cells_in_the_ending": 1, "outer_planes_before_relaxing": "As₂, Pd₂ at 0.7 Å, As₂ at 1.4 Å", "on_the_relaxed_bare_face": "each element's outermost atom lies at a depth of 0.0 Å for As and 0.1 Å for Pd", "note": "The lattice lengths are the unstrained crystal's, and the bare levels the strained film's.", "bare_work_function_eV": 4.92}, "fit": "1 cell of PdAs₂(100) on 2 of HfPdSn(100), with [001] along [001], in 39.7 Å² and 66 atoms; the film is strained by +4.8% and +4.8% in the plane and −3.0% along its normal", "values": {"electron_barrier_eV": 0.12, "hole_barrier_eV": 0.46, "work_of_separation_J_per_m2": 2.11, "shortest_distance_across_A": 2.56, "interface_dipole_eV": 0.95}, "standard_errors": {"electron_barrier_eV": 0.2, "hole_barrier_eV": 0.2, "interface_dipole_eV": 0.2}, "definitions": {"electron_barrier_eV": "The substrate's conduction edge less the Fermi level.", "hole_barrier_eV": "The Fermi level less the substrate's valence edge.", "work_of_separation_J_per_m2": "The energy to part the interface into two relaxed slabs, with the film still strained.", "shortest_distance_across_A": "The shortest distance between an atom of the substrate and one of the film.", "interface_dipole_eV": "How far joining raises the film's levels against the substrate's, from where a common vacuum level puts them.", "standard_errors": "Rough allowances for tied endings, a field in a slab, charge in r²SCAN's bands or a semimetal's gap on the k-mesh. They aren't statistical, and leave out the method's own error."}, "search": ["the learned potential PET-MAD, with D3's dispersion, relaxed 32 placings, and has a work of separation of 2.31 J/m² for this one", "HfPdSn(100) is made neutral by a partly filled outer plane, and ends, before relaxing and in 2 cells of its face, in Pd, Hf₂Sn₂ at 1.6 Å", "PdAs₂ ends, before relaxing and in one cell of its face, in As₂, Pd₂ at 0.7 Å, As₂ at 1.4 Å"], "other_endings": [], "bonding": "shortest distance across 2.56 Å (As–Pd, the film's atom first); contacts within 1.17 times their covalent radii and 0.7 Å of both atoms' shortest: As–Pd 5.0 per nm² at 2.56–2.57 Å, Pd–Pd 5.0 per nm² at 2.72–2.82 Å, As–Sn 5.0 per nm² at 2.79–2.98 Å, Pd–Hf 5.0 per nm² at 2.85–2.90 Å, As–Hf 7.6 per nm² at 2.86–3.24 Å", "structure": {"cell_A": [[4.456, 4.456, 0.0], [-4.456, 4.456, 0.0], [0.0, 0.0, 46.08]], "symbols": "Pd Hf Sn Hf Sn Pd Pd Hf Sn Hf Sn Pd Pd Hf Sn Hf Sn Pd Pd Hf Sn Hf Sn Pd Pd Hf Sn Hf Sn Pd Pd Hf Sn Hf Sn Pd Pd Hf Sn Hf Sn Pd As As Pd Pd As As As As Pd Pd As As As As Pd Pd As As As As Pd Pd As As", "substrate_atoms": 42, "positions_from_the_learned_potential_A": [[-2.22, 4.45, 7.11], [4.44, 4.46, 8.48], [2.23, 6.5, 8.25], [0.01, 4.46, 8.48], [2.23, 2.4, 8.25], [0.0, 6.68, 10.0], [0.0, 2.23, 10.0], [2.23, 2.23, 11.54], [-0.0, 4.46, 11.56], [2.23, 6.68, 11.54], [-4.45, 4.46, 11.56], [-2.23, 4.46, 13.12], [2.23, 4.46, 13.12], [0.0, 0.0, 14.69], [-2.23, 2.23, 14.69], [0.0, 4.46, 14.69], [2.23, 2.23, 14.69], [0.0, 6.68, 16.27], [0.0, 2.23, 16.27], [2.23, 2.23, 17.84], [-0.0, 4.46, 17.84], [2.23, 6.68, 17.84], [4.46, 4.46, 17.84], [-2.23, 4.46, 19.42], [2.23, 4.46, 19.42], [0.0, 0.0, 20.99], [-2.23, 2.23, 20.99], [0.0, 4.46, 20.99], [2.23, 2.23, 20.99], [-0.0, 6.68, 22.57], [-0.0, 2.23, 22.57], [-2.22, 6.68, 24.11], [-0.0, 4.46, 24.16], [2.23, 6.68, 24.12], [4.45, 4.45, 24.17], [-2.24, 4.45, 25.69], [2.22, 4.42, 25.74], [-0.02, 8.68, 27.45], [2.16, 6.67, 27.19], [-0.06, 4.64, 27.41], [2.04, 2.2, 27.2], [-0.09, 2.2, 28.7], [2.2, 5.29, 38.97], [0.99, 2.04, 38.97], [-1.22, 7.48, 38.94], [-1.27, 3.07, 38.94], [-0.25, 5.24, 38.51], [-3.51, 4.04, 38.51], [2.42, 5.46, 36.54], [1.16, 2.26, 36.54], [-4.22, 4.43, 36.02], [0.14, 4.53, 36.02], [-2.06, 3.28, 35.47], [-1.01, 6.69, 35.47], [1.2, 4.45, 33.72], [0.17, 1.03, 33.73], [-2.07, 6.68, 33.15], [-2.05, 2.21, 33.17], [-0.94, 4.45, 32.52], [0.17, 7.81, 32.57], [2.48, 5.7, 30.79], [1.47, 2.36, 30.7], [-4.24, 4.5, 30.33], [0.28, 4.59, 30.19], [-2.0, 3.56, 29.79], [-0.76, 6.77, 29.43]], "relaxed_positions_A": [[-2.22, 4.45, 7.11], [4.44, 4.46, 8.48], [2.23, 6.5, 8.25], [0.01, 4.46, 8.48], [2.23, 2.4, 8.25], [0.0, 6.68, 10.0], [0.0, 2.23, 10.0], [2.23, 2.23, 11.54], [-0.0, 4.46, 11.56], [2.23, 6.68, 11.54], [-4.45, 4.46, 11.56], [-2.23, 4.46, 13.12], [2.23, 4.46, 13.12], [0.0, 0.0, 14.69], [-2.23, 2.23, 14.69], [0.0, 4.46, 14.69], [2.23, 2.23, 14.69], [0.0, 6.68, 16.27], [0.0, 2.23, 16.27], [2.23, 2.23, 17.84], [0.0, 4.46, 17.84], [2.23, 6.68, 17.84], [4.46, 4.46, 17.84], [-2.23, 4.46, 19.42], [2.23, 4.46, 19.42], [0.0, 0.0, 20.99], [-2.23, 2.23, 20.99], [0.0, 4.46, 20.99], [2.23, 2.23, 20.99], [0.0, 6.68, 22.57], [0.0, 2.23, 22.57], [-2.22, 6.69, 24.12], [0.0, 4.45, 24.17], [2.22, 6.68, 24.13], [4.45, 4.46, 24.17], [-2.24, 4.46, 25.7], [2.22, 4.43, 25.75], [-0.03, 8.74, 27.45], [2.14, 6.67, 27.21], [-0.1, 4.63, 27.43], [2.02, 2.21, 27.19], [-0.09, 2.23, 28.71], [2.21, 5.29, 39.02], [1.0, 2.04, 39.02], [-1.21, 7.48, 38.99], [-1.26, 3.08, 38.99], [-0.24, 5.25, 38.56], [-3.5, 4.05, 38.55], [2.43, 5.46, 36.59], [1.17, 2.27, 36.58], [-4.21, 4.43, 36.07], [0.15, 4.53, 36.07], [-2.05, 3.29, 35.52], [-1.0, 6.69, 35.52], [1.2, 4.44, 33.75], [0.17, 0.99, 33.75], [-2.07, 6.67, 33.19], [-2.05, 2.18, 33.23], [-0.96, 4.43, 32.57], [0.16, 7.76, 32.59], [2.5, 5.69, 30.87], [1.52, 2.33, 30.71], [-4.23, 4.52, 30.33], [0.32, 4.56, 30.25], [-1.96, 3.54, 29.86], [-0.72, 6.75, 29.38]], "largest_force_eV_per_A": 0.025}, "notes_on_the_results": {"warnings": ["Alone, the slab of HfPdSn has states deep in its gap, as a face that isn't fully reconstructed does. Its bare levels, the dipole and the work may therefore be far from a real surface's, and so may the line-up where the crystals hardly bond.", "The Fermi level has reached r²SCAN's own conduction band, whose carriers hold it back, so the barriers are less sure. The edges are read just behind the relaxed atoms.", "Alone, the slab of PdAs₂ has rearranged, moving an atom of As by 1.4 Å. Its bare levels are that slab's, and the work is measured against it."]}, "run_times": ["structure search with the learned potential PET-MAD and D3 (66 atoms): 165 s on 16 vCPUs (AMD EPYC).", "r²SCAN+rVV10 potentials and edges of a bulk crystal in our DFT code (3 atoms): 12 s on 16 vCPUs (Intel Xeon).", "HSE06 band edges of a bulk crystal in our DFT code (3 atoms): 8 s on 16 vCPUs (AMD EPYC).", "r²SCAN+rVV10 relaxation of a slab in our DFT code, 3 runs (24 to 66 atoms): 80 to 330 s each on 16 vCPUs (Intel Xeon).", "r²SCAN+rVV10 single point of a slab in our DFT code, 3 runs (24 to 66 atoms): 45 to 327 s each on 16 vCPUs (Intel Xeon)."]}